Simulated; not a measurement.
{"subject": "Diffusion of P along the coincidence interface of Cu(111) with Si-terminated 3C-SiC(111)", "series": ["Solutes and the host's own atoms diffusing along the coincidence interface of Cu(111) with Si-terminated 3C-SiC(111), in which the moving element changes", "Diffusion of P along interfaces of Cu (fcc), in which the liner or cap changes"], "method": "Plane-wave PAW r²SCAN, at a cutoff of 450 eV, with no spin–orbit coupling, zero-point energy, tunnelling or entropy. The periodic cell has 163 sites and one defect, 9.1 Å from its images. Its size is fixed, as are the atoms at its second interface, 14.4 Å away through the Cu and 10.3 Å on the other side. The perfect crystal's cell has 108 sites, and meshes that are about as dense. A learned potential proposed the defect's forms and the hops between them, some of several atoms at once, from 4.5 Å into the Cu, where heights are negative, to 1.0 Å beyond the interface. The guest wasn't tried on the sites of the SiC or inside that, where it may lie lower. An optimiser of ours then relaxed on r²SCAN's forces the forms that might be lowest, and the forms and saddles of the lowest routes, aiming at 0.03 eV/Å, on 6 k-points and with a Gaussian smearing of 0.25 eV. Those runs had no spin. It passed by those of the host's hops that the potential, corrected by the case's DFT results, put about 0.3 eV or more under their route's top. For some lesser hop it found only a path that stays under the route's top, and no saddle. Hops in which atoms pass from site to site in a ring round the cell were left out. Each relaxed hop was traced from end to end, in steps that move no atom by more than about 1 Å, so a short one may have no points but its ends and its top. No frequencies were calculated. Each energy is a single point on 34 k-points, with a search for lower electronic states, extrapolated from a smearing of 0.15 eV. There the program solves a few k-points and interpolates to the rest, and the search's trials take a coarser mesh. The other methods are such single points on r²SCAN's deciding structures, on 34 k-points, scaled to their own volume of Cu: PBEsol (390 eV, lengths × 0.9964) and RPBE (390 eV, lengths × 1.0269). Lengths, charges and moments are r²SCAN's. A route is a chain of hops that carries P on without end, at least partly along the named direction, and its migration barrier is its highest point over that defect's lowest form. A guest and its vacancy or extra atom travel together, within about half the cell's width, so routes on which they part are left out. Each activation energy counts from the lowest state in its own cell, so where the interface binds the mover it can have a higher one than the crystal and still carry more. An activation energy adds the cost of forming that defect from the lowest state of P in the same cell, with the host's atoms taken from or given to the perfect crystal.", "known_errors": "In random cases without a gap, a second search, twice as hard and on another potential, changed the easiest direction's value by 0.03 eV on average (2% of the mean value), and by over 0.1 eV in 4 of 32, and the other direction's by 0.02 eV on average (1% of the mean value), and by over 0.1 eV in 3 of 32. In tests, mostly of metals' grain boundaries, a new search in a cell of about twice the area changed the easiest direction's value by 0.15 eV on average (8% of the mean value), and by over 0.1 eV in 7 of 12, and the other direction's by 0.13 eV on average (6% of the mean value), and by over 0.1 eV in 3 of 11. One ordered boundary or interface at 0 K isn't a real one, which is more disordered and has many routes.", "lab_check": "This sort missed its lab check, of activation energies along wires' interfaces. Differences between liners or caps were off by 0.39 eV, or 128% of their measured size. Real liners and caps are often amorphous, and ours are crystals.", "clean_interface": {"method": "r²SCAN", "surface_cells_of_wire_and_partner": [13, 9], "angle_between_their_shortest_lattice_vectors_deg": 13.9, "wire_strain_percent": 0, "partner_principal_strains_percent": [-1.4, -1.4], "wire_thickness_A": 14.4, "partner_thickness_A": 10.3, "wire_atoms_in_a_full_layer": 13, "wire_atoms_added_at_the_interface": 0, "wires_outer_layers": [{"atoms": 13, "spacing_from_the_partners_first_layer_A": 2.2}], "pairs_across_the_interface": {"Cu-C": {"shortest_A": 2.81}, "Cu-Si": {"shortest_A": 2.33, "within_2.92_A": {"pairs_per_nm2": 26.4, "mean_A": 2.55}}}, "work_of_separation_J_m2": 3.3, "work_of_parting_one_layer_within_the_wire_J_m2": 2.95, "found_by": "learned potentials' searches over translations and the number of the wire's atoms, with the lowest forms relaxed in r²SCAN. The orientation and termination were chosen, and the interface was kept sharp."}, "doubts": ["Some of these results are doubtful; see the notes after them."], "in_the_perfect_crystal": [{"defect": "P on a site", "searched": {"PET-MAD": {"starts": 5, "forms": 1}, "r²SCAN": {"forms": 1}}, "forms": [{"form": "A", "P": {"neighbours_A": {"Cu": [2.53, 2.53, 2.53, 2.53, 2.53, 2.53, 2.53, 2.53, 2.53, 2.53, 2.53, 2.53]}, "next_atom_beyond_those_A": 3.6, "Voronoi_volume_A3": 11.4, "from_the_nearest_Cu_site_A": 0.0, "Bader_charge_e": -0.57}, "over_the_lowest_form_eV": {"r²SCAN": 0.0}}], "lowest_form_over_the_lowest_state_of_P_here_eV": {"r²SCAN": 0.0, "PBEsol": 0.0, "RPBE": 0.0}}, {"defect": "P in place of Cu, with one Cu vacancy", "searched": {"PET-MAD": {"starts": 20, "forms": 5, "paths": 9}, "r²SCAN": {"forms": 1, "paths": 2}}, "forms": [{"form": "A", "P": {"neighbours_A": {"Cu": [2.48, 2.48, 2.48, 2.48, 2.5, 2.53, 2.53, 2.53, 2.53, 2.53, 2.54]}, "next_atom_beyond_those_A": 3.59, "Voronoi_volume_A3": 12.0, "from_the_nearest_Cu_site_A": 0.01, "Bader_charge_e": -0.57}, "emptiest_Cu_site_before_it_was_emptied": {"neighbours_A": {"Cu": [2.53, 2.53, 2.53, 2.53, 2.53, 2.53, 2.53, 2.53, 2.53, 2.53, 2.53, 2.53]}, "next_atom_beyond_those_A": 3.58, "Voronoi_volume_A3": 11.4}, "nearest_atom_to_that_site_now_A": 2.47, "P_to_that_A": 2.52, "over_the_lowest_form_eV": {"r²SCAN": 0.0}}], "lowest_form_over_the_lowest_state_of_P_here_eV": {"r²SCAN": 0.89, "PBEsol": 1.01, "RPBE": 0.78}, "main_hops": [{"hop": 1, "between_forms": ["A", "A"], "atoms_that_move_A": [["P", 2.52]], "P_at_the_top": {"neighbours_A": {"Cu": [2.25, 2.25, 2.26, 2.26]}, "next_atom_beyond_those_A": 2.73, "Voronoi_volume_A3": 14.1, "Bader_charge_e": -0.41}, "top_over_its_two_ends_eV": {"r²SCAN": [0.6, 0.6]}, "top_over_the_lowest_form_eV": {"r²SCAN": 0.6}}, {"hop": 2, "between_forms": ["A", "A"], "atoms_that_move_A": [["Cu", 2.42]], "Cu_at_the_top": {"neighbours_A": {"P": [2.25], "Cu": [2.34, 2.36, 2.37, 2.68, 2.68, 2.79, 2.79]}, "next_atom_beyond_those_A": 3.22, "Voronoi_volume_A3": 14.4, "Bader_charge_e": 0.15}, "top_over_its_two_ends_eV": {"r²SCAN": [0.62, 0.62]}, "top_over_the_lowest_form_eV": {"r²SCAN": 0.62}}], "lowest_route_in_any_direction": {"hops_in_a_repeat": 4, "repeat_A": 2.53, "highest_hop": 2, "migration_barrier_eV": {"r²SCAN": 0.62, "PBEsol": 0.63, "RPBE": 0.51}}}, {"defect": "P as an interstitial, or on a site beside an interstitial Cu atom", "searched": {"PET-MAD": {"starts": 59, "forms": 5, "paths": 168}, "r²SCAN": {"forms": 1, "paths": 1, "further_tops_looked_at": 1}}, "forms": [{"form": "A", "P": {"neighbours_A": {"Cu": [2.06, 2.15, 2.15, 2.15, 2.16, 2.39]}, "next_atom_beyond_those_A": 2.72, "Voronoi_volume_A3": 9.7, "from_the_nearest_Cu_site_A": 1.21, "Bader_charge_e": -0.44}, "host_atoms_well_off_their_sites": 1, "over_the_lowest_form_eV": {"r²SCAN": 0.0}}], "lowest_form_over_the_lowest_state_of_P_here_eV": {"r²SCAN": 2.29, "PBEsol": 2.41, "RPBE": 1.87}, "main_hops": [{"hop": 1, "between_forms": ["A", "A"], "atoms_that_move_A": [["P", 1.71], ["Cu", 1.21]], "P_at_the_top": {"neighbours_A": {"Cu": [2.02, 2.02, 2.27, 2.27, 2.28, 2.28]}, "next_atom_beyond_those_A": 2.79, "Voronoi_volume_A3": 9.8, "Bader_charge_e": -0.4}, "top_over_its_two_ends_eV": {"r²SCAN": [0.63, 0.63]}, "top_over_the_lowest_form_eV": {"r²SCAN": 0.63}}], "lowest_route_in_any_direction": {"hops_in_a_repeat": 2, "repeat_A": 2.53, "highest_hop": 1, "migration_barrier_eV": {"r²SCAN": 0.63, "PBEsol": 0.64, "RPBE": 0.55}}}], "at_the_interface": [{"defect": "P on a site", "searched": {"PET-MAD": {"starts": 26, "forms": 10}, "r²SCAN": {"forms": 1}}, "forms": [{"form": "A", "P": {"height_A": -1.13, "neighbours_A": {"Si": [2.32], "Cu": [2.51, 2.51, 2.51, 2.54, 2.54, 2.54, 2.55, 2.56, 2.56]}, "next_atom_beyond_those_A": 3.38, "Voronoi_volume_A3": 12.2, "from_the_nearest_Cu_site_A": 0.1, "Bader_charge_e": -0.96}, "over_the_lowest_form_eV": {"r²SCAN": 0.0}}], "lowest_form_over_the_lowest_state_of_P_here_eV": {"r²SCAN": 0.0, "PBEsol": 0.0, "RPBE": 0.0}}, {"defect": "P in place of Cu, with one Cu vacancy", "searched": {"PET-MAD": {"starts": 240, "forms": 211, "paths": 295}, "r²SCAN": {"forms": 24, "paths": 19, "further_tops_looked_at": 21}}, "forms": [{"form": "A", "P": {"height_A": -1.15, "neighbours_A": {"Si": [2.31], "Cu": [2.43, 2.47, 2.48, 2.49, 2.51, 2.56, 2.57, 2.59]}, "next_atom_beyond_those_A": 3.35, "Voronoi_volume_A3": 12.8, "from_the_nearest_Cu_site_A": 0.1, "Bader_charge_e": -0.98}, "emptiest_Cu_site_before_it_was_emptied": {"height_A": -3.24, "neighbours_A": {"Cu": [2.49, 2.49, 2.51, 2.51, 2.52, 2.52, 2.52, 2.52, 2.54, 2.54, 2.55, 2.57]}, "next_atom_beyond_those_A": 3.52, "Voronoi_volume_A3": 11.4}, "nearest_atom_to_that_site_now_A": 2.44, "P_to_that_A": 2.52, "over_the_lowest_form_eV": {"r²SCAN": 0.0}}, {"form": "B", "P": {"height_A": -1.16, "neighbours_A": {"Si": [2.33], "Cu": [2.44, 2.48, 2.48, 2.49, 2.49, 2.51, 2.54, 2.56]}, "next_atom_beyond_those_A": 3.37, "Voronoi_volume_A3": 12.9, "from_the_nearest_Cu_site_A": 0.14, "Bader_charge_e": -0.97}, "emptiest_Cu_site_before_it_was_emptied": {"height_A": -1.16, "neighbours_A": {"Si": [2.39], "Cu": [2.47, 2.49, 2.52, 2.52, 2.53, 2.54, 2.54, 2.55, 2.57]}, "next_atom_beyond_those_A": 3.22, "Voronoi_volume_A3": 12.3}, "nearest_atom_to_that_site_now_A": 2.3, "P_to_that_A": 2.63, "over_the_lowest_form_eV": {"r²SCAN": 0.03}}, {"form": "C", "P": {"height_A": -1.18, "neighbours_A": {"Si": [2.33], "Cu": [2.46, 2.46, 2.49, 2.49, 2.5, 2.52, 2.53, 2.54]}, "next_atom_beyond_those_A": 3.35, "Voronoi_volume_A3": 12.9, "from_the_nearest_Cu_site_A": 0.13, "Bader_charge_e": -0.96}, "emptiest_Cu_site_before_it_was_emptied": {"height_A": -1.14, "neighbours_A": {"Si": [2.38], "Cu": [2.47, 2.5, 2.52, 2.52, 2.53, 2.54, 2.54, 2.57, 2.58]}, "next_atom_beyond_those_A": 3.06, "Voronoi_volume_A3": 12.3}, "nearest_atom_to_that_site_now_A": 2.29, "P_to_that_A": 2.64, "over_the_lowest_form_eV": {"r²SCAN": 0.08}}, {"form": "D", "P": {"height_A": -3.21, "neighbours_A": {"Cu": [2.38, 2.46, 2.48, 2.49, 2.49, 2.49, 2.51, 2.52, 2.52, 2.53, 2.64]}, "next_atom_beyond_those_A": 3.5, "Voronoi_volume_A3": 11.7, "from_the_nearest_Cu_site_A": 0.06, "Bader_charge_e": -0.59}, "emptiest_Cu_site_before_it_was_emptied": {"height_A": -1.07, "neighbours_A": {"Cu": [2.47, 2.51, 2.51, 2.54, 2.55, 2.56, 2.57, 2.57, 2.58], "Si": [2.6, 2.74]}, "next_atom_beyond_those_A": 3.11, "Voronoi_volume_A3": 12.4}, "nearest_atom_to_that_site_now_A": 2.26, "P_to_that_A": 2.59, "over_the_lowest_form_eV": {"r²SCAN": 0.71}}, {"form": "E", "P": {"height_A": -1.14, "neighbours_A": {"Cu": [2.32, 2.4, 2.46, 2.47, 2.48, 2.57, 2.63, 2.79], "Si": [2.36]}, "next_atom_beyond_those_A": 3.21, "Voronoi_volume_A3": 12.7, "from_the_nearest_Cu_site_A": 0.74, "Bader_charge_e": -0.91}, "emptiest_Cu_site_before_it_was_emptied": {"height_A": -3.2, "neighbours_A": {"Cu": [2.5, 2.51, 2.52, 2.52, 2.52, 2.52, 2.53, 2.53, 2.54, 2.54, 2.56, 2.58]}, "next_atom_beyond_those_A": 3.51, "Voronoi_volume_A3": 11.4}, "nearest_atom_to_that_site_now_A": 2.08, "P_to_that_A": 2.81, "over_the_lowest_form_eV": {"r²SCAN": 0.8}}], "lowest_form_over_the_lowest_state_of_P_here_eV": {"r²SCAN": 0.83, "PBEsol": 0.94, "RPBE": 0.77}, "main_hops": [{"hop": 1, "between_forms": ["one that isn't listed", "one that isn't listed"], "atoms_that_move_A": [["P", 2.05]], "P_at_the_top": {"height_A": -2.05, "neighbours_A": {"Cu": [2.23, 2.28, 2.29, 2.31]}, "next_atom_beyond_those_A": 2.68, "Voronoi_volume_A3": 14.5, "Bader_charge_e": -0.46}, "top_over_the_lowest_form_eV": {"r²SCAN": 1.35}}, {"hop": 2, "between_forms": ["one that isn't listed", "one that isn't listed"], "atoms_that_move_A": [["Cu", 2.4]], "Cu_at_the_top": {"height_A": -3.09, "neighbours_A": {"P": [2.29], "Cu": [2.37, 2.37, 2.45, 2.58, 2.77, 2.78, 2.88]}, "next_atom_beyond_those_A": 3.11, "Voronoi_volume_A3": 14.7, "Bader_charge_e": 0.16}, "top_over_the_lowest_form_eV": {"r²SCAN": 1.39}}, {"hop": 3, "between_forms": ["one that isn't listed", "one that isn't listed"], "atoms_that_move_A": [["Cu", 2.35]], "Cu_at_the_top": {"height_A": -3.24, "neighbours_A": {"P": [2.27], "Cu": [2.34, 2.35, 2.38]}, "next_atom_beyond_those_A": 2.64, "Voronoi_volume_A3": 14.3, "Bader_charge_e": 0.13}, "top_over_the_lowest_form_eV": {"r²SCAN": 1.42}}, {"hop": 4, "between_forms": ["E", "D"], "atoms_that_move_A": [["P", 2.8]], "P_at_the_top": {"height_A": -2.08, "neighbours_A": {"Cu": [2.22, 2.24, 2.25, 2.28, 2.43, 2.61]}, "next_atom_beyond_those_A": 3.07, "Voronoi_volume_A3": 14.2, "Bader_charge_e": -0.41}, "top_over_its_two_ends_eV": {"r²SCAN": [0.63, 0.72]}, "top_over_the_lowest_form_eV": {"r²SCAN": 1.43}}], "lowest_route_along_[-101]": {"hops_in_a_repeat": 21, "repeat_A": {"[-101]": 2.53, "[1-21]": 8.76}, "highest_hop": 4, "migration_barrier_eV": {"r²SCAN": 1.43, "PBEsol": 1.34, "RPBE": 1.18}}, "lowest_route_along_[1-21]": {"hops_in_a_repeat": 21, "repeat_A": {"[-101]": 2.53, "[1-21]": 8.76}, "highest_hop": 4, "migration_barrier_eV": {"r²SCAN": 1.43, "PBEsol": 1.34, "RPBE": 1.18}}}, {"defect": "P as an interstitial, or on a site beside an interstitial Cu atom", "searched": {"PET-MAD": {"starts": 231, "forms": 70, "paths": 610}, "r²SCAN": {"forms": 11, "paths": 9, "further_tops_looked_at": 36}}, "forms": [{"form": "A", "P": {"height_A": -1.57, "neighbours_A": {"Cu": [2.11, 2.18, 2.22, 2.26, 2.26]}, "next_atom_beyond_those_A": 2.56, "Voronoi_volume_A3": 10.7, "from_the_nearest_Cu_site_A": 0.89, "Bader_charge_e": -0.53}, "Cu_atom_farthest_off_a_site": {"height_A": -0.22, "neighbours_A": {"C": [2.05], "P": [2.11], "Si": [2.26, 2.34, 2.37], "Cu": [2.29, 2.3]}, "next_atom_beyond_those_A": 2.67, "Voronoi_volume_A3": 10.7, "from_the_nearest_Cu_site_A": 1.24}, "P_to_that_A": 2.11, "host_atoms_well_off_their_sites": 1, "over_the_lowest_form_eV": {"r²SCAN": 0.0}}, {"form": "B", "P": {"height_A": -1.45, "neighbours_A": {"Cu": [2.13, 2.22, 2.29, 2.29, 2.3, 2.51, 2.56, 2.57]}, "next_atom_beyond_those_A": 2.84, "Voronoi_volume_A3": 11.0, "from_the_nearest_Cu_site_A": 0.39, "Bader_charge_e": -0.56}, "Cu_atom_farthest_off_a_site": {"height_A": -0.23, "neighbours_A": {"C": [2.06], "P": [2.13], "Si": [2.22, 2.38, 2.4], "Cu": [2.22, 2.29, 2.63]}, "next_atom_beyond_those_A": 2.94, "Voronoi_volume_A3": 10.7, "from_the_nearest_Cu_site_A": 1.54}, "P_to_that_A": 2.13, "host_atoms_well_off_their_sites": 1, "over_the_lowest_form_eV": {"r²SCAN": 0.05}}, {"form": "C", "P": {"height_A": -1.11, "neighbours_A": {"Si": [2.31], "Cu": [2.35, 2.35, 2.38, 2.52, 2.53, 2.57, 2.64, 2.74, 2.83]}, "next_atom_beyond_those_A": 3.38, "Voronoi_volume_A3": 12.2, "from_the_nearest_Cu_site_A": 0.13, "Bader_charge_e": -0.93}, "Cu_atom_farthest_off_a_site": {"height_A": -0.16, "neighbours_A": {"C": [2.0], "Cu": [2.18, 2.22, 2.33, 2.43], "Si": [2.25, 2.27, 2.28]}, "next_atom_beyond_those_A": 3.25, "Voronoi_volume_A3": 10.2, "from_the_nearest_Cu_site_A": 1.52}, "P_to_that_A": 3.66, "host_atoms_well_off_their_sites": 1, "over_the_lowest_form_eV": {"r²SCAN": 0.05}}, {"form": "D", "P": {"height_A": -1.51, "neighbours_A": {"Cu": [2.11, 2.2, 2.25, 2.25, 2.26, 2.45]}, "next_atom_beyond_those_A": 2.72, "Voronoi_volume_A3": 10.9, "from_the_nearest_Cu_site_A": 0.77, "Bader_charge_e": -0.54}, "Cu_atom_farthest_off_a_site": {"height_A": -0.21, "neighbours_A": {"C": [2.05], "P": [2.11], "Cu": [2.24, 2.35, 2.47], "Si": [2.25, 2.31, 2.41]}, "next_atom_beyond_those_A": 3.07, "Voronoi_volume_A3": 10.6, "from_the_nearest_Cu_site_A": 1.45}, "P_to_that_A": 2.11, "host_atoms_well_off_their_sites": 1, "over_the_lowest_form_eV": {"r²SCAN": 0.1}}], "lowest_form_over_the_lowest_state_of_P_here_eV": {"r²SCAN": 2.11, "PBEsol": 2.07, "RPBE": 1.67}, "main_hops": [{"hop": 1, "between_forms": ["one that isn't listed", "B"], "atoms_that_move_A": [["Cu", 1.85], ["Cu", 1.57], ["Cu", 0.97]], "Cu_at_the_top": {"height_A": -1.3, "neighbours_A": {"Cu": [2.22, 2.22, 2.25, 2.35, 2.42, 2.47, 2.61, 2.74], "Si": [2.74]}, "next_atom_beyond_those_A": 3.13, "Voronoi_volume_A3": 11.4, "Bader_charge_e": -0.03}, "top_over_the_lowest_form_eV": {"r²SCAN": 0.64}}, {"hop": 2, "between_forms": ["B", "C"], "atoms_that_move_A": [["Cu", 1.8], ["Cu", 1.68]], "Cu_at_the_top": {"height_A": -0.95, "neighbours_A": {"P": [2.18], "Cu": [2.2, 2.28, 2.41, 2.42], "Si": [2.39]}, "next_atom_beyond_those_A": 2.75, "Voronoi_volume_A3": 11.8, "Bader_charge_e": -0.03}, "top_over_its_two_ends_eV": {"r²SCAN": [0.63, 0.62]}, "top_over_the_lowest_form_eV": {"r²SCAN": 0.67}}, {"hop": 3, "between_forms": ["B", "D"], "atoms_that_move_A": [["P", 2.53], ["Cu", 2.01], ["Cu", 1.52], ["Cu", 0.92], ["Cu", 0.84]], "P_at_the_top": {"height_A": -1.76, "neighbours_A": {"Cu": [2.08, 2.1, 2.15, 2.18, 2.29, 2.31, 2.36]}, "next_atom_beyond_those_A": 3.16, "Voronoi_volume_A3": 10.1, "Bader_charge_e": -0.44}, "top_over_its_two_ends_eV": {"r²SCAN": [0.69, 0.64]}, "top_over_the_lowest_form_eV": {"r²SCAN": 0.73}}], "lowest_route_along_[-101]": {"hops_in_a_repeat": 10, "repeat_A": {"[-101]": 8.85, "[1-21]": 2.19}, "highest_hop": 3, "migration_barrier_eV": {"r²SCAN": 0.73, "PBEsol": 0.8, "RPBE": 0.56}}, "lowest_route_along_[1-21]": {"hops_in_a_repeat": 10, "repeat_A": {"[-101]": 8.85, "[1-21]": 2.19}, "highest_hop": 3, "migration_barrier_eV": {"r²SCAN": 0.73, "PBEsol": 0.8, "RPBE": 0.56}}}], "result": {"in the perfect crystal": {"carried_in_r²SCAN_by": "P in place of Cu, with one Cu vacancy", "activation_energy_eV": {"r²SCAN": 1.5, "PBEsol": 1.64, "RPBE": 1.29}}, "along [-101]": {"carried_in_r²SCAN_by": "P in place of Cu, with one Cu vacancy", "activation_energy_eV": {"r²SCAN": 2.26, "PBEsol": 2.28, "RPBE": 1.94}}, "along [1-21]": {"carried_in_r²SCAN_by": "P in place of Cu, with one Cu vacancy", "activation_energy_eV": {"r²SCAN": 2.26, "PBEsol": 2.28, "RPBE": 1.94}}, "segregation_energy_eV_negative_if_bound": {"r²SCAN": -0.94, "PBEsol": -0.78, "RPBE": -0.82}, "easiest_top_over_the_lowest_state_in_the_perfect_crystal_eV": {"r²SCAN": 1.31, "PBEsol": 1.5, "RPBE": 1.12}, "easiest_direction_less_the_perfect_crystal_eV": {"r²SCAN": 0.75, "PBEsol": 0.64, "RPBE": 0.65}, "agreement": "The methods agree on the sign. In r²SCAN, PBEsol and RPBE the activation energy is higher along the interface. They span 0.11 eV, or 15% of the largest.", "with_the_segregation_energy_counted": {"about": "That difference plus the segregation energy is the change in the activation energy of the flux of P, while it's dilute and in equilibrium with the perfect crystal. A strongly bound one soon fills its sites, and then gains less.", "easiest_direction_less_the_perfect_crystal_eV": {"r²SCAN": -0.19, "PBEsol": -0.14, "RPBE": -0.17}, "agreement": "The methods agree on the sign. In r²SCAN, PBEsol and RPBE that flux has a lower activation energy along the interface. They span 0.05 eV, or 26% of the largest."}, "log10_rates": {"about": "The common logarithm of (kT/h) exp(−E/kT), per second, with that activation energy as E. The prefactor is assumed, and entropies and correlation are left out, so it may be off by a few powers of ten.", "at_100_C": {"easiest direction": {"r²SCAN": -17.6, "PBEsol": -17.9, "RPBE": -13.3, "spread": 4.6}, "perfect crystal": {"r²SCAN": -7.4, "PBEsol": -9.3, "RPBE": -4.5, "spread": 4.8}}, "at_400_C": {"easiest direction": {"r²SCAN": -3.8, "PBEsol": -3.9, "RPBE": -1.4, "spread": 2.5}, "perfect crystal": {"r²SCAN": 1.9, "PBEsol": 0.9, "RPBE": 3.5, "spread": 2.6}}}}, "structures": {"of": "P in place of Cu, with one Cu vacancy, at the interface, relaxed in r²SCAN", "cell_A": [[8.8487, 2.1895, 0.0], [-6.3205, 6.5684, 0.0], [0.0, 0.0, 24.6907]], "interface_at_z_A": 12.35, "symbols": "Si Si Si Si Si Si Si Si Si C C C C C C C C C Cu Cu Cu Cu Cu Cu Cu Cu Cu Cu Cu Cu Cu Si Si Si Si Si Si Si Si Si C C C C C C C C C Si Si Si Si Si Si Si Si Si C C C C C C C C C Si Si Si Si Si Si Si Si Si C C C C C C C C C Cu Cu Cu Cu Cu Cu Cu Cu Cu Cu Cu Cu Cu Cu Cu Cu Cu Cu Cu Cu Cu Cu Cu Cu Cu Cu Cu Cu Cu Cu Cu Cu Cu Cu Cu Cu Cu Cu Cu Cu Cu Cu Cu Cu Cu Cu Cu Cu Cu Cu Cu Cu Cu Cu Cu Cu Cu Cu Cu Cu Cu Cu Cu Cu Cu Cu Cu Cu Cu Cu Cu Cu Cu Cu Cu Cu P", "lowest_form_A": [[-2.1, 2.19, 21.06], [-6.31, 6.56, 21.04], [0.85, 2.91, 21.06], [-4.21, 4.38, 21.06], [-3.35, 7.3, 21.06], [3.8, 3.65, 21.06], [-1.25, 5.11, 21.08], [5.92, 1.46, 21.06], [1.69, 5.83, 21.06], [-0.83, 3.4, 21.69], [1.28, 1.2, 21.67], [2.11, 4.13, 21.62], [-2.94, 5.59, 21.69], [4.23, 1.94, 21.62], [5.06, 4.87, 21.62], [0.01, 6.33, 21.69], [7.19, 2.69, 21.67], [2.94, 7.06, 21.67], [5.03, 4.46, 23.58], [3.69, 6.58, 23.55], [-6.31, 6.56, 23.5], [-1.25, 2.24, 23.5], [-2.57, 4.43, 23.49], [-3.74, 6.54, 23.5], [1.32, 2.08, 23.55], [-0.01, 4.31, 23.49], [-1.18, 6.58, 23.49], [3.9, 2.17, 23.58], [2.48, 4.3, 23.58], [1.23, 6.54, 23.5], [6.4, 2.28, 23.55], [2.96, 0.74, 13.44], [-1.25, 5.11, 13.42], [-0.42, 8.01, 13.43], [0.84, 2.94, 13.44], [1.71, 5.84, 13.43], [-6.31, 6.58, 13.5], [3.8, 3.65, 13.45], [-4.17, 4.38, 13.44], [6.75, 4.38, 13.44], [4.22, 1.95, 14.11], [0.02, 6.32, 14.1], [7.17, 2.67, 14.1], [2.12, 4.14, 14.1], [2.98, 7.06, 14.08], [1.27, 1.23, 14.1], [5.07, 4.87, 14.1], [-2.93, 5.61, 14.11], [-0.84, 3.41, 14.11], [-2.93, 5.6, 16.0], [-0.84, 3.41, 16.0], [0.02, 6.32, 16.0], [1.27, 1.22, 16.0], [2.12, 4.14, 16.0], [2.97, 7.06, 15.99], [4.22, 1.95, 16.01], [5.07, 4.86, 16.0], [7.17, 2.67, 16.0], [-1.67, 6.81, 16.63], [0.43, 4.62, 16.63], [1.28, 7.54, 16.62], [2.54, 2.43, 16.63], [3.38, 5.36, 16.62], [-4.62, 6.09, 16.62], [5.49, 3.16, 16.63], [-2.52, 3.9, 16.63], [-0.41, 1.7, 16.62], [-2.52, 3.89, 18.53], [-0.41, 1.7, 18.52], [0.43, 4.62, 18.53], [-4.62, 6.08, 18.52], [2.54, 2.43, 18.53], [3.38, 5.35, 18.53], [-1.67, 6.81, 18.53], [5.49, 3.16, 18.53], [1.28, 7.54, 18.52], [-1.25, 5.11, 19.17], [0.85, 2.91, 19.15], [1.69, 5.84, 19.15], [-3.36, 7.29, 19.15], [3.8, 3.65, 19.14], [-4.21, 4.38, 19.15], [-0.4, 8.03, 19.15], [-2.09, 2.19, 19.15], [-6.31, 6.57, 19.14], [6.31, 3.66, 0.92], [5.04, 5.86, 0.91], [-5.05, 5.85, 0.91], [-0.01, 1.44, 0.9], [-1.28, 3.64, 0.88], [-2.51, 5.85, 0.88], [2.55, 1.46, 0.92], [1.25, 3.61, 0.9], [0.01, 5.81, 0.88], [5.09, 1.45, 0.91], [3.8, 3.64, 0.93], [2.53, 5.82, 0.92], [1.28, 8.01, 0.91], [7.59, 2.9, 2.98], [-2.53, 2.91, 2.97], [-3.79, 5.11, 2.97], [1.26, 0.72, 2.98], [-0.01, 2.9, 2.96], [-1.26, 5.1, 2.95], [-2.52, 7.29, 2.97], [2.53, 2.91, 2.98], [1.27, 5.09, 2.97], [0.01, 7.28, 2.97], [5.06, 2.9, 2.99], [3.8, 5.1, 2.99], [2.53, 7.29, 2.98], [-2.54, 4.37, 5.02], [-3.79, 6.56, 5.04], [1.26, 2.17, 5.04], [-0.0, 4.36, 5.02], [-1.26, 6.55, 5.03], [3.78, 2.17, 5.05], [2.53, 4.37, 5.04], [1.27, 6.54, 5.05], [6.32, 2.17, 5.04], [5.07, 4.36, 5.05], [3.79, 6.56, 5.05], [-6.32, 6.55, 5.05], [-1.27, 2.17, 5.04], [-1.28, 3.64, 7.08], [-2.53, 5.83, 7.09], [2.51, 1.44, 7.13], [1.27, 3.63, 7.09], [0.0, 5.81, 7.09], [5.06, 1.44, 7.09], [3.79, 3.63, 7.1], [2.53, 5.83, 7.14], [1.28, 7.99, 7.11], [6.34, 3.62, 7.12], [5.04, 5.82, 7.1], [-5.07, 5.81, 7.12], [-0.01, 1.43, 7.1], [-0.03, 2.9, 9.12], [-1.26, 5.08, 9.17], [-2.53, 7.3, 9.16], [2.53, 2.91, 9.17], [1.27, 5.07, 9.15], [-0.01, 7.24, 9.11], [5.05, 2.9, 9.17], [3.78, 5.11, 9.17], [7.59, 2.83, 9.17], [-2.55, 2.9, 9.16], [-3.76, 5.1, 9.12], [1.23, 0.69, 9.17], [1.21, 2.24, 11.19], [-0.0, 4.39, 11.25], [-1.25, 6.54, 11.26], [3.78, 2.19, 11.34], [2.54, 4.4, 11.32], [1.36, 6.58, 11.12], [6.29, 2.1, 11.18], [5.05, 4.36, 11.32], [3.86, 6.6, 11.18], [-1.31, 2.13, 11.18], [-2.52, 4.38, 11.27], [-3.8, 6.62, 11.19], [-6.3, 6.51, 11.19]], "top_of_the_easiest_route_A": [[-2.1, 2.19, 21.06], [-6.31, 6.56, 21.04], [0.85, 2.91, 21.06], [-4.21, 4.38, 21.06], [-3.35, 7.3, 21.06], [3.8, 3.65, 21.06], [-1.25, 5.11, 21.08], [5.92, 1.46, 21.06], [1.69, 5.83, 21.06], [-0.83, 3.4, 21.69], [1.28, 1.2, 21.67], [2.11, 4.13, 21.62], [-2.94, 5.59, 21.69], [4.23, 1.94, 21.62], [5.06, 4.87, 21.62], [0.01, 6.33, 21.69], [7.19, 2.69, 21.67], [2.94, 7.06, 21.67], [5.03, 4.46, 23.58], [3.69, 6.58, 23.55], [-6.31, 6.56, 23.5], [-1.25, 2.24, 23.5], [-2.57, 4.43, 23.49], [-3.74, 6.54, 23.5], [1.32, 2.08, 23.55], [-0.01, 4.31, 23.49], [-1.18, 6.58, 23.49], [3.9, 2.17, 23.58], [2.48, 4.3, 23.58], [1.23, 6.54, 23.5], [6.4, 2.28, 23.55], [2.94, 0.7, 13.46], [-1.31, 5.1, 13.44], [-0.43, 7.98, 13.44], [0.86, 2.87, 13.48], [1.71, 5.82, 13.44], [-6.31, 6.53, 13.46], [3.8, 3.62, 13.46], [-4.19, 4.35, 13.47], [6.74, 4.32, 13.45], [4.21, 1.92, 14.11], [0.0, 6.28, 14.09], [7.16, 2.62, 14.11], [2.11, 4.11, 14.1], [2.96, 7.02, 14.12], [1.26, 1.18, 14.14], [5.07, 4.83, 14.11], [-2.96, 5.58, 14.15], [-0.84, 3.39, 14.06], [-2.95, 5.58, 16.02], [-0.84, 3.39, 15.98], [0.0, 6.3, 16.0], [1.26, 1.19, 16.02], [2.11, 4.12, 16.01], [2.96, 7.03, 16.01], [4.21, 1.92, 16.01], [5.06, 4.84, 16.01], [7.16, 2.64, 16.0], [-1.68, 6.79, 16.64], [0.42, 4.6, 16.63], [1.27, 7.51, 16.62], [2.53, 2.41, 16.63], [3.38, 5.33, 16.63], [-4.64, 6.06, 16.65], [5.48, 3.14, 16.63], [-2.52, 3.87, 16.63], [-0.43, 1.68, 16.62], [-2.52, 3.88, 18.53], [-0.42, 1.69, 18.52], [0.42, 4.6, 18.53], [-4.63, 6.07, 18.53], [2.54, 2.42, 18.53], [3.38, 5.34, 18.53], [-1.68, 6.8, 18.54], [5.48, 3.15, 18.53], [1.27, 7.52, 18.52], [-1.26, 5.1, 19.17], [0.84, 2.9, 19.15], [1.69, 5.83, 19.15], [-3.36, 7.28, 19.15], [3.8, 3.64, 19.15], [-4.21, 4.37, 19.15], [-0.41, 8.02, 19.16], [-2.1, 2.18, 19.15], [-6.32, 6.56, 19.14], [6.33, 3.69, 0.91], [5.06, 5.89, 0.9], [-5.03, 5.88, 0.9], [-0.0, 1.48, 0.9], [-1.27, 3.67, 0.88], [-2.5, 5.88, 0.88], [2.56, 1.49, 0.91], [1.26, 3.65, 0.9], [0.02, 5.84, 0.88], [5.11, 1.48, 0.9], [3.81, 3.67, 0.92], [2.54, 5.84, 0.91], [1.29, 8.04, 0.9], [7.61, 2.97, 2.97], [-2.51, 2.97, 2.96], [-3.77, 5.17, 2.96], [1.29, 0.78, 2.96], [0.01, 2.96, 2.96], [-1.24, 5.15, 2.95], [-2.49, 7.35, 2.96], [2.55, 2.97, 2.98], [1.29, 5.15, 2.96], [0.04, 7.34, 2.96], [5.09, 2.97, 2.97], [3.82, 5.16, 2.98], [2.56, 7.35, 2.96], [-2.5, 4.45, 5.02], [-3.76, 6.65, 5.01], [1.29, 2.26, 5.03], [0.03, 4.45, 5.03], [-1.22, 6.64, 5.01], [3.83, 2.26, 5.03], [2.56, 4.44, 5.03], [1.32, 6.64, 5.02], [6.36, 2.26, 5.03], [5.08, 4.45, 5.04], [3.83, 6.64, 5.04], [-6.28, 6.64, 5.01], [-1.24, 2.26, 5.03], [-1.21, 3.75, 7.09], [-2.49, 5.96, 7.05], [2.56, 1.57, 7.08], [1.3, 3.73, 7.1], [0.07, 5.94, 7.06], [5.11, 1.56, 7.1], [3.84, 3.73, 7.11], [2.57, 5.9, 7.11], [1.32, 8.12, 7.07], [6.37, 3.75, 7.1], [5.11, 5.93, 7.11], [-5.01, 5.94, 7.07], [0.04, 1.56, 7.07], [-1.26, 5.36, 9.07], [-2.47, 7.49, 9.15], [2.56, 3.04, 9.16], [1.29, 5.19, 9.18], [0.08, 7.43, 9.15], [5.14, 3.07, 9.19], [3.86, 5.21, 9.18], [2.61, 7.38, 9.12], [7.66, 3.02, 9.1], [-2.42, 3.06, 9.17], [-3.72, 5.25, 9.14], [1.31, 0.86, 9.1], [1.24, 2.36, 11.18], [-1.19, 6.7, 11.3], [3.8, 2.35, 11.31], [2.62, 4.54, 11.34], [1.39, 6.64, 11.21], [6.36, 2.22, 11.24], [5.14, 4.49, 11.39], [3.98, 6.7, 11.21], [-6.23, 6.63, 11.13], [-1.28, 2.13, 11.22], [-2.3, 4.52, 11.27], [-3.72, 6.76, 11.18], [-0.18, 3.84, 10.27]]}, "notes_on_the_results": {"doubts": ["For P as an interstitial, or on a site beside an interstitial Cu atom, at the interface: its highest hop along [-101] moves 5 atoms at once, by 7.8 Å in all, in a cell only 9.1 Å wide, so its barrier may depend on that width.", "For P as an interstitial, or on a site beside an interstitial Cu atom, at the interface: its highest hop along [1-21] moves 5 atoms at once, by 7.8 Å in all, in a cell only 9.1 Å wide, so its barrier may depend on that width."]}, "run_times": ["search for forms and paths on the learned potential PET-MAD, 30 runs (107 to 164 atoms): 2 to 2,527 s each on 8 vCPUs (AMD EPYC, Intel Xeon).", "search for forms and paths on the learned potential PET-MAD, 2 runs (162 to 164 atoms): 2,487 to 8,443 s each on 16 vCPUs (AMD EPYC, Intel Xeon).", "force constants on the learned potential PET-MAD, from which DFT's optimiser starts, 27 runs (162 to 164 atoms): 65 to 286 s each on 8 vCPUs (AMD EPYC, Intel Xeon).", "r²SCAN relaxations of forms, paths and saddles in the DFT code, 37 runs (162 to 164 atoms): 11 to 148 s each on one H100.", "r²SCAN single point, with a search for lower electronic states, in the DFT code, 17 runs (162 to 164 atoms): 41 to 61 s each on one H100.", "PBEsol stresses of the perfect crystal, for its lattice, in the DFT code (1 atoms): 4 s on 16 vCPUs (AMD EPYC).", "PBEsol single point, with a search for lower electronic states, in the DFT code, 8 runs (162 to 164 atoms): 24 to 31 s each on one H100.", "RPBE stresses of the perfect crystal, for its lattice, in the DFT code (1 atoms): 5 s on 16 vCPUs (AMD EPYC).", "RPBE single point, with a search for lower electronic states, in the DFT code, 8 runs (162 to 164 atoms): 25 to 29 s each on one H100.", "r²SCAN relaxations of forms, paths and saddles in the DFT code, 9 runs (107 to 162 atoms): 58 to 1,644 s each on 8 vCPUs (AMD EPYC, AMD EPYC 9755).", "r²SCAN single point, with a search for lower electronic states, in the DFT code, 4 runs (107 to 163 atoms): 30 to 45 s each on one H200.", "PBEsol single point, with a search for lower electronic states, in the DFT code (163 atoms): 28 s on one H200.", "RPBE single point, with a search for lower electronic states, in the DFT code (163 atoms): 33 s on one H200.", "r²SCAN single point, with a search for lower electronic states, in the DFT code, 4 runs (108 to 109 atoms): 359 to 371 s each on 16 vCPUs (AMD EPYC).", "PBEsol single point, with a search for lower electronic states, in the DFT code, 7 runs (107 to 109 atoms): 364 to 821 s each on 8 vCPUs (AMD EPYC, AMD EPYC 9755, Intel Xeon, Intel Xeon 6975P-C).", "RPBE single point, with a search for lower electronic states, in the DFT code, 7 runs (107 to 109 atoms): 389 to 702 s each on 8 vCPUs (AMD EPYC, AMD EPYC 9755)."]}